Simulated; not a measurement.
{"material": "Cmcm Ta₃N₅(001) on Pmc2₁ ScAlN₂(100) [wurtzite (11-20)]", "family": "junctions of semiconductors and insulators", "design": {"substrate": "ScAlN2", "film": "Ta3N5", "fit": 1}, "method": "One abrupt interface between two stoichiometric slabs in vacuum, at 0 K, with the film strained to the substrate. Indices are on the axes of each space group's standard setting. Each crystal was relaxed beforehand in r²SCAN+rVV10 in VASP. The learned potential PET-MAD ranked its faces and endings, and with D3 chose the arrangement, and but for magnetic metals and some other magnets set the film's thinning and inner displacements and each slab's far face, which DFT holds as they are. r²SCAN+rVV10 in our DFT code (PAW, 480 eV, dipole correction) relaxed up to 6 Å on each side of the interface, and the same atoms of each slab alone, for up to three pairs of endings. The values are those of the pair with the highest work of separation less the cost of its two cuts, which is the potential's less what the bare slabs gain in DFT. Band edges are those of the unstrained bulk crystals in HSE06, plus any spin–orbit shift from r²SCAN in VASP, lined up by the atoms' potentials in each slab's middle, and followed to the interface along any field there.", "check_against_measurements": {"summary": "The valence offsets were compared with published measurements on 103 pairs, whatever face was measured, and the conduction offsets on 40, many of them derived from measured gaps. They were 0.91 and 0.93 eV off (root mean square). Half of the valence offsets were within 0.38 eV, but 19 missed by over 1 eV, and the worst by 3.9 eV. Sorted afterwards, those with a face that is said to be made neutral by a partly filled plane, or with a warning of a field, did no better than predicting no change, and those with a gap of over 6 eV were about 1.2 eV off. The work and the dipole are unchecked. About a fifth of the library was added after this comparison: most of its magnets, ordered alloys and semimetals, every crystal of over 24 atoms, and those with Pr, Nd or a noble gas.", "properties": {"valence offset": {"bar": "missed, with a mean error in a change of 0.92 eV, against a bar of 0.35 and 1.76 for predicting no change", "least_change_taken_as_resolved": "0.95 eV"}, "conduction offset": {"bar": "missed, with a mean error in a change of 0.70 eV, against a bar of 0.35 and 1.42 for predicting no change", "least_change_taken_as_resolved": "0.95 eV"}}}, "known_limit": "Our DFT code often warns that a k-mesh, which is shifted off Γ, lacks the crystal's symmetry. For 107 bulk crystals with that warning, the HSE06 gaps were within 0.1 eV of VASP's. Its effect on the slabs is untested.", "warnings": ["Under this face, ScAlN₂'s ordered cell has planes with unlike shares of Sc and Al, where a random alloy's are alike. So its bare levels and the values belong to this ordering and ending, and needn't be the alloy's.", "ScAlN₂ is a small ordered cell, which stands for a crystal whose mixed atoms are usually disordered. Its gap and band edges may differ from a random one's by a few tenths of an eV.", "Nothing tests how far the two crystals would react in time, or whether this interface could be grown. Other faces, endings or oxygen contents can give very different values."], "caution": "Some of these results are doubtful; see the notes after them.", "substrate": {"formula": "ScAlN2", "space_group": "Pmc2_1", "lattice_lengths_A": [3.322, 5.916, 4.934], "face": "(100)", "cells_in_the_ending": 1, "outer_planes_before_relaxing": "Sc₂N₂, Al₂N₂ at 1.7 Å", "on_the_relaxed_bare_face": "each element's outermost atom lies at a depth of 0.0 Å for Sc, 0.1 Å for N and 1.7 Å for Al", "hse06_gap_eV": 4.21, "r2scan_rvv10_gap_without_spin_orbit_coupling_eV": 3.37, "spin_orbit_coupling_included": false, "bare_ionisation_energy_eV": 3.92, "bare_electron_affinity_eV": -0.29}, "film": {"formula": "Ta3N5", "space_group": "Cmcm", "lattice_lengths_A": [3.874, 10.24, 10.272], "face": "(001)", "cells_in_the_ending": 1, "outer_planes_before_relaxing": "TaN, N at 0.6 Å, TaN at 2.0 Å", "on_the_relaxed_bare_face": "each element's outermost atom lies at a depth of 0.0 Å for N and 0.2 Å for Ta", "note": "The lattice lengths are the unstrained crystal's, and the bare levels the strained film's.", "hse06_gap_eV": 2.24, "r2scan_rvv10_gap_without_spin_orbit_coupling_eV": 1.58, "spin_orbit_coupling_included": true, "bare_ionisation_energy_eV": 5.15, "bare_electron_affinity_eV": 2.91}, "fit": "3 cells of Ta₃N₅(001) on 2 of ScAlN₂(100), with [310] along [01-1], in 58.4 Å² and 216 atoms; the film is strained by +1.8% and −3.6% in the plane and +0.7% along its normal", "values": {"valence_offset_eV": -0.46, "conduction_offset_eV": -2.44, "work_of_separation_J_per_m2": 2.47, "shortest_distance_across_A": 1.93, "interface_dipole_eV": 0.76, "alignment": "staggered (type II), with the lower conduction edge in Ta₃N₅ and the higher valence edge in ScAlN₂"}, "standard_errors": {}, "definitions": {"valence_offset_eV": "The film's valence edge less the substrate's.", "conduction_offset_eV": "The film's conduction edge less the substrate's.", "work_of_separation_J_per_m2": "The energy to part the interface into two relaxed slabs, with the film still strained.", "shortest_distance_across_A": "The shortest distance between an atom of the substrate and one of the film.", "interface_dipole_eV": "How far joining raises the film's levels against the substrate's, from where a common vacuum level puts them."}, "search": ["the learned potential PET-MAD, with D3's dispersion, relaxed 32 placings of 2 pairs of endings, and has a work of separation of 2.51 J/m² for this one", "ScAlN₂ ends, before relaxing and in one cell of its face, in Sc₂N₂, Al₂N₂ at 1.7 Å", "Ta₃N₅ ends, before relaxing and in one cell of its face, in TaN, N at 0.6 Å, TaN at 2.0 Å", "ScAlN₂'s indices are on its ordered cell's axes, and its (100) is the (11-20) face of its parent wurtzite"], "other_endings": ["in the same DFT with ScAlN₂ ending in Al₂N₂, Sc₂N₂ at 1.7 Å, which ranks 0.56 J/m² behind: valence offset +0.75 eV, conduction offset −1.22 eV, dipole −0.93 eV and work of separation 1.91 J/m², with a bare ionisation energy of 6.83 eV for ScAlN₂ and N–Al nearest across (its joined cell's furthest atom, of N, moved 1.22 Å; less sure, for a rearranged joined cell)"], "bonding": "shortest distance across 1.93 Å (Ta–N, the film's atom first); contacts within 1.17 times their covalent radii and 0.7 Å of both atoms' shortest: Ta–N 3.4 per nm² at 1.93–1.96 Å, N–Sc 6.9 per nm² at 2.13–2.39 Å", "structure": {"cell_A": [[4.934, 5.916, 0.0], [-4.934, 5.916, 0.0], [0.0, 0.0, 60.48]], "symbols": "Al Al N N Sc Sc N N Al Al N N Sc Sc N N Al Al N N Sc Sc N N Al Al N N Sc Sc N N Al Al N N Sc Sc N N Al Al N N Sc Sc N N Al Al N N Sc Sc N N Al Al N N Sc Sc N N Al Al N N Sc Sc N N Al Al N N Sc Sc N N Al Al N N Sc Sc N N Al Al N N Sc Sc N N Ta N N Ta N N N Ta Ta N N Ta N N N Ta Ta N N Ta N N N Ta Ta N N Ta N N N Ta Ta N N Ta N N N Ta Ta N N Ta N N N Ta Ta N N Ta N N N Ta Ta N N Ta N N N Ta Ta N N Ta N N N Ta Ta N N Ta N N N Ta Ta N N Ta N N N Ta Ta N N Ta N N N Ta Ta N N Ta N N N Ta Ta N N Ta N N N Ta Ta N N Ta N N N Ta", "substrate_atoms": 96, "positions_from_the_learned_potential_A": [[2.63, 3.69, 8.25], [0.17, 2.23, 8.25], [-0.55, 9.75, 7.94], [-3.02, 8.0, 7.94], [-0.01, 10.83, 9.55], [-2.48, 6.92, 9.55], [2.13, 4.82, 9.64], [-0.34, 7.02, 9.64], [2.55, 3.89, 11.29], [0.09, 2.03, 11.29], [-0.5, 9.72, 11.24], [-2.96, 8.03, 11.24], [-0.0, 10.79, 12.92], [-2.47, 6.95, 12.92], [2.16, 4.83, 12.92], [-0.31, 7.0, 12.92], [2.56, 3.9, 14.58], [0.09, 2.01, 14.58], [-0.5, 9.7, 14.58], [-2.96, 8.05, 14.58], [-0.0, 10.79, 16.24], [-2.47, 6.95, 16.24], [2.16, 4.83, 16.24], [-0.31, 7.0, 16.24], [2.56, 3.9, 17.9], [0.09, 2.01, 17.9], [-0.5, 9.7, 17.9], [-2.96, 8.05, 17.9], [-0.0, 10.79, 19.57], [-2.47, 6.95, 19.57], [2.16, 4.83, 19.57], [-0.31, 7.0, 19.57], [2.56, 3.9, 21.23], [0.09, 2.01, 21.23], [-0.5, 9.7, 21.23], [-2.96, 8.05, 21.23], [-0.03, 10.75, 22.95], [-2.42, 6.91, 22.94], [2.14, 4.79, 22.9], [-0.29, 6.94, 22.74], [2.53, 3.88, 24.53], [0.09, 1.89, 24.37], [-0.53, 9.55, 24.63], [-3.04, 8.09, 24.51], [0.07, 10.54, 26.31], [-2.77, 7.0, 26.2], [2.01, 4.88, 26.18], [-0.97, 6.47, 25.42], [-2.3, 3.69, 8.25], [0.17, 8.14, 8.25], [-0.55, 3.84, 7.94], [1.92, 8.0, 7.94], [-0.01, 4.91, 9.55], [2.46, 6.92, 9.55], [-2.8, 4.82, 9.64], [-0.34, 1.1, 9.64], [-2.38, 3.89, 11.29], [0.09, 7.94, 11.29], [-0.5, 3.8, 11.24], [1.97, 8.03, 11.24], [-0.0, 4.88, 12.92], [2.46, 6.95, 12.92], [-2.77, 4.83, 12.92], [-0.31, 1.09, 12.92], [-2.38, 3.9, 14.58], [0.09, 7.93, 14.58], [-0.5, 3.78, 14.58], [1.97, 8.05, 14.58], [-0.0, 4.88, 16.24], [2.46, 6.95, 16.24], [-2.77, 4.83, 16.24], [-0.31, 1.09, 16.24], [-2.38, 3.9, 17.9], [0.09, 7.93, 17.9], [-0.5, 3.78, 17.9], [1.97, 8.05, 17.9], [-0.0, 4.88, 19.57], [2.46, 6.95, 19.57], [-2.77, 4.83, 19.57], [-0.31, 1.09, 19.57], [-2.38, 3.9, 21.23], [0.09, 7.93, 21.23], [-0.5, 3.78, 21.23], [1.97, 8.05, 21.23], [-0.07, 4.83, 22.97], [2.41, 6.88, 22.84], [-2.8, 4.76, 22.94], [-0.36, 1.01, 22.77], [-2.44, 3.67, 24.5], [-0.01, 7.73, 24.46], [-0.59, 3.6, 24.58], [1.88, 7.81, 24.6], [-0.3, 4.81, 26.23], [2.83, 6.9, 26.19], [-2.75, 4.18, 26.37], [-0.07, 0.64, 25.79], [-3.12, 7.13, 52.31], [1.34, 3.19, 52.54], [-1.37, 3.19, 51.83], [0.17, 3.19, 50.7], [0.84, 1.22, 50.6], [-1.23, 3.18, 49.21], [1.37, 3.19, 48.78], [-3.05, 7.13, 48.61], [-0.35, 3.18, 47.36], [0.15, 1.21, 47.23], [-2.17, 7.16, 46.76], [-3.67, 7.11, 45.41], [0.64, 3.18, 45.41], [-2.17, 7.15, 44.06], [0.16, 1.21, 43.59], [-0.35, 3.18, 43.45], [-3.04, 7.14, 42.2], [1.38, 3.19, 42.06], [-1.22, 3.16, 41.59], [0.28, 3.21, 40.24], [0.9, 1.22, 40.24], [-1.22, 3.17, 38.89], [1.39, 3.19, 38.42], [-3.04, 7.13, 38.28], [-0.35, 3.18, 37.02], [0.15, 1.21, 36.89], [-2.17, 7.16, 36.42], [-3.67, 7.11, 35.07], [0.64, 3.18, 35.07], [-2.17, 7.15, 33.72], [0.16, 1.21, 33.25], [-0.35, 3.18, 33.11], [-3.13, 7.1, 31.92], [1.38, 3.21, 31.78], [-1.23, 3.27, 31.19], [0.28, 3.12, 29.99], [0.66, 1.23, 30.16], [-0.46, 3.74, 28.21], [-2.73, 8.43, 28.1], [-1.91, 7.05, 29.24], [1.82, 9.1, 52.31], [-3.59, 5.16, 52.54], [3.56, 5.16, 51.83], [0.17, 11.07, 50.7], [0.84, 9.11, 50.6], [3.7, 5.15, 49.21], [-3.57, 5.16, 48.78], [1.89, 9.1, 48.61], [-0.35, 11.07, 47.36], [0.15, 9.1, 47.23], [-2.17, 3.21, 46.76], [1.27, 9.08, 45.41], [-4.29, 5.16, 45.41], [-2.17, 3.21, 44.06], [0.16, 9.1, 43.59], [-0.35, 11.06, 43.45], [1.89, 9.11, 42.2], [-3.55, 5.16, 42.06], [3.71, 5.13, 41.59], [0.28, 11.1, 40.24], [0.9, 9.11, 40.24], [3.71, 5.14, 38.89], [-3.55, 5.16, 38.42], [1.89, 9.1, 38.28], [-0.35, 11.07, 37.02], [0.15, 9.1, 36.89], [-2.17, 3.21, 36.42], [1.27, 9.08, 35.07], [-4.29, 5.16, 35.07], [-2.17, 3.21, 33.72], [0.16, 9.1, 33.25], [-0.35, 11.06, 33.11], [1.83, 9.09, 31.86], [-3.51, 5.13, 31.8], [3.79, 5.14, 31.26], [0.35, 11.05, 29.87], [1.14, 9.13, 29.85], [-0.78, 10.66, 28.3], [-2.85, 5.46, 28.78], [-2.36, 3.58, 28.18], [1.82, 5.16, 52.31], [1.34, 7.13, 52.54], [-1.37, 7.14, 51.83], [0.17, 7.13, 50.7], [0.84, 5.16, 50.6], [-1.23, 7.12, 49.21], [1.37, 7.13, 48.78], [1.89, 5.16, 48.61], [-0.35, 7.12, 47.36], [0.15, 5.16, 47.23], [2.77, 5.19, 46.76], [1.27, 5.14, 45.41], [0.64, 7.13, 45.41], [2.77, 5.18, 44.06], [0.16, 5.15, 43.59], [-0.35, 7.12, 43.45], [1.89, 5.16, 42.2], [1.38, 7.13, 42.06], [-1.22, 7.1, 41.59], [0.28, 7.15, 40.24], [0.9, 5.16, 40.24], [-1.22, 7.11, 38.89], [1.39, 7.13, 38.42], [1.89, 5.16, 38.28], [-0.35, 7.12, 37.02], [0.15, 5.16, 36.89], [2.77, 5.19, 36.42], [1.27, 5.14, 35.07], [0.64, 7.13, 35.07], [2.77, 5.18, 33.72], [0.16, 5.15, 33.25], [-0.35, 7.12, 33.11], [1.93, 5.16, 31.84], [1.41, 7.11, 31.67], [-1.31, 7.17, 31.16], [1.13, 7.1, 29.48], [1.41, 5.0, 29.79], [-0.31, 6.79, 28.3], [2.47, 7.43, 28.18], [2.3, 4.39, 28.06]], "relaxed_positions_A": [[2.63, 3.69, 8.25], [0.17, 2.23, 8.25], [-0.55, 9.75, 7.94], [-3.02, 8.0, 7.94], [-0.01, 10.83, 9.55], [-2.48, 6.92, 9.55], [2.13, 4.82, 9.64], [-0.34, 7.02, 9.64], [2.55, 3.89, 11.29], [0.09, 2.03, 11.29], [-0.5, 9.72, 11.24], [-2.96, 8.03, 11.24], [-0.0, 10.79, 12.92], [-2.47, 6.95, 12.92], [2.16, 4.83, 12.92], [-0.31, 7.0, 12.92], [2.56, 3.9, 14.58], [0.09, 2.01, 14.58], [-0.5, 9.7, 14.58], [-2.96, 8.05, 14.58], [-0.0, 10.79, 16.24], [-2.47, 6.95, 16.24], [2.16, 4.83, 16.24], [-0.31, 7.0, 16.24], [2.56, 3.9, 17.9], [0.09, 2.01, 17.9], [-0.5, 9.7, 17.9], [-2.96, 8.05, 17.9], [-0.0, 10.79, 19.57], [-2.47, 6.95, 19.57], [2.16, 4.83, 19.57], [-0.31, 7.0, 19.57], [2.56, 3.9, 21.23], [0.09, 2.01, 21.23], [-0.5, 9.7, 21.23], [-2.96, 8.05, 21.23], [-0.03, 10.73, 22.96], [-2.44, 6.91, 22.91], [2.13, 4.79, 22.91], [-0.32, 6.94, 22.74], [2.53, 3.88, 24.53], [0.09, 1.89, 24.38], [-0.53, 9.54, 24.65], [-3.03, 8.08, 24.51], [0.07, 10.55, 26.32], [-2.73, 7.02, 26.19], [2.03, 4.88, 26.2], [-0.93, 6.48, 25.47], [-2.3, 3.69, 8.25], [0.17, 8.14, 8.25], [-0.55, 3.84, 7.94], [1.92, 8.0, 7.94], [-0.01, 4.91, 9.55], [2.46, 6.92, 9.55], [-2.8, 4.82, 9.64], [-0.34, 1.1, 9.64], [-2.38, 3.89, 11.29], [0.09, 7.94, 11.29], [-0.5, 3.8, 11.24], [1.97, 8.03, 11.24], [-0.0, 4.88, 12.92], [2.46, 6.95, 12.92], [-2.77, 4.83, 12.92], [-0.31, 1.09, 12.92], [-2.38, 3.9, 14.58], [0.09, 7.93, 14.58], [-0.5, 3.78, 14.58], [1.97, 8.05, 14.58], [-0.0, 4.88, 16.24], [2.46, 6.95, 16.24], [-2.77, 4.83, 16.24], [-0.31, 1.09, 16.24], [-2.38, 3.9, 17.9], [0.09, 7.93, 17.9], [-0.5, 3.78, 17.9], [1.97, 8.05, 17.9], [-0.0, 4.88, 19.57], [2.46, 6.95, 19.57], [-2.77, 4.83, 19.57], [-0.31, 1.09, 19.57], [-2.38, 3.9, 21.23], [0.09, 7.93, 21.23], [-0.5, 3.78, 21.23], [1.97, 8.05, 21.23], [-0.08, 4.83, 22.97], [2.42, 6.87, 22.83], [-2.8, 4.75, 22.95], [-0.35, 1.0, 22.77], [-2.43, 3.65, 24.49], [-0.01, 7.72, 24.46], [-0.57, 3.59, 24.58], [1.89, 7.8, 24.58], [-0.29, 4.79, 26.24], [2.81, 6.9, 26.18], [-2.74, 4.13, 26.37], [-0.09, 0.64, 25.79], [-3.1, 7.12, 52.32], [1.36, 3.17, 52.56], [-1.36, 3.18, 51.84], [0.19, 3.17, 50.71], [0.86, 1.21, 50.62], [-1.21, 3.17, 49.22], [1.39, 3.18, 48.8], [-3.03, 7.12, 48.62], [-0.33, 3.17, 47.38], [0.17, 1.2, 47.25], [-2.15, 7.15, 46.78], [-3.65, 7.1, 45.43], [0.66, 3.17, 45.43], [-2.15, 7.14, 44.08], [0.17, 1.2, 43.61], [-0.33, 3.16, 43.47], [-3.02, 7.12, 42.21], [1.4, 3.18, 42.08], [-1.21, 3.15, 41.6], [0.29, 3.2, 40.25], [0.92, 1.21, 40.26], [-1.21, 3.15, 38.91], [1.41, 3.18, 38.43], [-3.02, 7.12, 38.3], [-0.33, 3.17, 37.04], [0.17, 1.2, 36.9], [-2.15, 7.15, 36.44], [-3.65, 7.1, 35.09], [0.66, 3.17, 35.09], [-2.15, 7.14, 33.74], [0.17, 1.2, 33.26], [-0.33, 3.16, 33.13], [-3.11, 7.11, 31.97], [1.4, 3.21, 31.81], [-1.21, 3.21, 31.21], [0.28, 3.12, 30.0], [0.74, 1.23, 30.16], [-0.49, 3.69, 28.24], [-2.76, 8.44, 28.12], [-1.99, 7.02, 29.25], [1.84, 9.09, 52.32], [-3.58, 5.15, 52.56], [3.58, 5.15, 51.84], [0.19, 11.06, 50.71], [0.86, 9.09, 50.62], [3.72, 5.14, 49.22], [-3.55, 5.15, 48.8], [1.9, 9.09, 48.62], [-0.33, 11.06, 47.38], [0.17, 9.09, 47.25], [-2.15, 3.2, 46.78], [1.28, 9.07, 45.43], [-4.27, 5.14, 45.43], [-2.15, 3.2, 44.08], [0.17, 9.09, 43.61], [-0.33, 11.05, 43.47], [1.91, 9.1, 42.21], [-3.53, 5.15, 42.08], [3.73, 5.12, 41.6], [0.29, 11.08, 40.25], [0.92, 9.1, 40.26], [3.73, 5.13, 38.91], [-3.53, 5.15, 38.43], [1.91, 9.09, 38.3], [-0.33, 11.06, 37.04], [0.17, 9.09, 36.9], [-2.15, 3.2, 36.44], [1.28, 9.07, 35.09], [-4.27, 5.14, 35.09], [-2.15, 3.2, 33.74], [0.17, 9.09, 33.26], [-0.33, 11.05, 33.13], [1.85, 9.09, 31.87], [-3.49, 5.12, 31.83], [3.79, 5.17, 31.28], [0.34, 11.03, 29.88], [1.11, 9.12, 29.9], [-0.76, 10.64, 28.32], [-2.88, 5.41, 28.78], [-2.38, 3.55, 28.18], [1.84, 5.15, 52.32], [1.36, 7.12, 52.56], [-1.36, 7.12, 51.84], [0.19, 7.12, 50.71], [0.86, 5.15, 50.62], [-1.21, 7.11, 49.22], [1.39, 7.12, 48.8], [1.9, 5.15, 48.62], [-0.33, 7.11, 47.38], [0.17, 5.14, 47.25], [2.79, 5.17, 46.78], [1.28, 5.13, 45.43], [0.66, 7.12, 45.43], [2.79, 5.17, 44.08], [0.17, 5.14, 43.61], [-0.33, 7.11, 43.47], [1.91, 5.15, 42.21], [1.4, 7.12, 42.08], [-1.21, 7.09, 41.6], [0.29, 7.14, 40.25], [0.92, 5.15, 40.26], [-1.21, 7.1, 38.91], [1.41, 7.12, 38.43], [1.91, 5.15, 38.3], [-0.33, 7.11, 37.04], [0.17, 5.14, 36.9], [2.79, 5.17, 36.44], [1.28, 5.13, 35.09], [0.66, 7.12, 35.09], [2.79, 5.17, 33.74], [0.17, 5.14, 33.26], [-0.33, 7.11, 33.13], [1.93, 5.16, 31.85], [1.38, 7.09, 31.71], [-1.29, 7.14, 31.15], [1.04, 7.09, 29.5], [1.37, 5.01, 29.8], [-0.38, 6.78, 28.31], [2.4, 7.4, 28.21], [2.32, 4.4, 28.08]], "largest_force_eV_per_A": 0.066}, "notes_on_the_results": {"warnings": ["Alone, the slab of ScAlN₂ has states deep in its gap, as a face that isn't fully reconstructed does. Its bare levels, the dipole and the work may therefore be far from a real surface's, and so may the line-up where the crystals hardly bond.", "The joined cell has rearranged, moving an atom of Ta in Ta₃N₅ by 1.7 Å, and another search could end elsewhere."]}, "run_times": ["structure search with the learned potential PET-MAD and D3 (216 atoms): 634 s on 16 vCPUs (AMD EPYC).", "r²SCAN+rVV10 potentials and edges of a bulk crystal in our DFT code, 2 runs (8 to 16 atoms): 4 to 6 s each on 16 vCPUs (AMD EPYC).", "HSE06 band edges of a bulk crystal in our DFT code, 2 runs (8 to 16 atoms): 5 to 13 s each on 16 vCPUs (AMD EPYC).", "r²SCAN+rVV10 relaxation of a slab in our DFT code, 5 runs (96 to 216 atoms): 46 to 480 s each on 16 vCPUs (AMD EPYC).", "r²SCAN+rVV10 single point of a slab in our DFT code, 5 runs (96 to 216 atoms): 56 to 510 s each on 16 vCPUs (AMD EPYC, Intel Xeon)."]}